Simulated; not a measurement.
{"title": "Diffusion of Cu through Ni₃Si, as an interstitial", "series": ["Cu in silicides, between the sites", "Guests in Ni₃Si, between the sites"], "method": "Plane-wave PAW DFT in our DFT code, in a neutral periodic cell of the ideal crystal, of fixed size, at 0 K, with no zero-point energy or spin–orbit coupling. The learned potential PET-MAD-S 1.6 proposed starting structures, and gives none of the values. r²SCAN relaxed them with quicker settings: a 2×2×2 k-mesh, a smearing of 0.2 eV, coarser grids, larger cores for a host's late metals, and plane waves that fade out around 390 eV. r²SCAN's energies are single points at those structures, on a 7×7×7 mesh (interpolated from a coarser one) with that cutoff at 510 eV and a search for lower electronic and magnetic states, and are extrapolated from a smearing of 0.1 eV to none. PBEsol, RPBE and optB86b-vdW gave single points on the coarse mesh, with spin only where r²SCAN has moments and with those structures stretched to each one's own lattice, and take r²SCAN's correction for the mesh.", "search": "The potential found 8 forms and tried 81 paths between them. r²SCAN then made 19 relaxations, screened the saddles that could matter by single points, and made 16 climbing-image elastic bands, from bent starts. No saddle's vibrations were calculated. The search lets the guest push out a host atom that stays near, but adds no other defect to the ideal crystal. This is diffusion through the perfect lattice, while in a real film grain boundaries are often much faster.", "definitions": "The migration barrier is the highest saddle of the lowest path found on which the guest can travel without end, over the defect's lowest form. The highest saddle over the guest's own element is the solution energy plus the barrier. The guest comes from face-centred cubic Cu. A relaxation volume is by how much the defect would swell a free crystal, and directions are on the conventional cell's three axes.", "known_errors": "Interstitials' barriers in compounds haven't been checked against measurements. In tests, a final mesh 1.6 times as dense moved 9 barriers by 0.01 eV on average (0.4% of their size, and 0.03 eV at most), and 21 vacancies' formation energies by 0.03 eV on average (1.4% of their size, and 0.13 eV at most). Cells of twice the size moved 14 barriers by 0.09 eV on average (3.0% of their size, and 0.39 eV at most), and 12 vacancies' formation energies by 0.07 eV on average (2.3% of their size, and 0.29 eV at most). VASP in our DFT code's place moved 7 barriers by 0.01 eV on average (0.3% of their size, and 0.02 eV at most), and 4 vacancies' formation energies by 0.01 eV on average (0.3% of their size, and 0.02 eV at most). The search can miss a lower path or form. Of 53 routes that a test searched again, twice as hard and with other potentials, 4 ended with a saddle or a resting form over 0.1 eV lower, and 2 with one that much higher, by up to 23% of the barrier. ", "host": {"name": "Ni₃Si", "structure": "Cu₃Au type", "space_group": "Pm-3m (221)", "r²SCAN lattice constants, Å": [3.464, 3.464, 3.464], "r²SCAN bulk modulus, GPa": 240, "supercell": "108 sites, at least 10.39 Å from their images", "formation energy, eV per atom": {"r²SCAN": -0.43, "PBEsol": -0.53, "RPBE": -0.43, "optB86b-vdW": -0.45}, "r²SCAN mean Bader charges, e": {"Ni": -0.16, "Si": 0.47}, "r²SCAN chemical potentials, in eV from the pure elements'": {"Ni-rich": {"Ni": 0.0, "Si": -1.74}, "Si-rich": {"Ni": -0.58, "Si": 0.0}}}, "values": {"migration barrier, eV": {"r²SCAN": 0.41, "PBEsol": 0.4, "RPBE": 0.36, "optB86b-vdW": 0.38}, "solution energy, eV": {"r²SCAN": 4.06, "PBEsol": 4.01, "RPBE": 3.52, "optB86b-vdW": 3.67}, "highest saddle over the guest's own element, eV": {"r²SCAN": 4.48, "PBEsol": 4.41, "RPBE": 3.88, "optB86b-vdW": 4.05}, "directions": "That barrier is for travel within the (1 0 0) plane or any equivalent.", "migration barrier in all three dimensions, eV": {"r²SCAN": 1.28, "PBEsol": 1.31, "RPBE": 1.17, "optB86b-vdW": 1.23}, "with the guest never resting on a host atom's site": {"lowest such form over the lowest of all, eV": {"r²SCAN": 0.28, "PBEsol": 0.25, "RPBE": 0.25, "optB86b-vdW": 0.26}, "migration barrier from that form, eV": {"r²SCAN": 1.06, "PBEsol": 1.09, "RPBE": 0.98, "optB86b-vdW": 1.03}}, "agreement": "r²SCAN, PBEsol, RPBE and optB86b-vdW put the migration barrier from 0.36 to 0.41 eV, a spread of 12% of r²SCAN's value."}, "rates": {"about": "Each is log₁₀ of a rate in s⁻¹, as ν exp(−E/kT) with that functional's energy. ν is 3.3 THz, the frequency in a sine-shaped well of the limiting hop's r²SCAN height, length and mass. That leaves out the entropy and the number of equivalent hops, which can add two or more decades, and an error of 0.1 eV is 0.75 decades at 400 °C.", "one interstitial's passages over the highest saddle": {"100 °C": {"r²SCAN": 6.9, "PBEsol": 7.1, "RPBE": 7.7, "optB86b-vdW": 7.4}, "400 °C": {"r²SCAN": 9.4, "PBEsol": 9.5, "RPBE": 9.8, "optB86b-vdW": 9.7}, "800 °C": {"r²SCAN": 10.6, "PBEsol": 10.6, "RPBE": 10.8, "optB86b-vdW": 10.7}}}, "the lowest form, in r²SCAN": {"form": "The guest is on a site of Ni, 0.09 Å from its centre. Empty or shared site: Ni (2.4 Å from the guest). An atom of Ni (2.6 Å from the guest) lies off the sites, 2.03 Å from an atom of Ni. An atom of Ni (2.6 Å from the guest) lies off the sites, 2.03 Å from an atom of Ni.", "guest's nearest atoms' distances, Å": {"Ni": [2.47, 2.48, 2.5, 2.5, 2.5, 2.5, 2.51, 2.56, 2.56], "Si": [2.57, 2.57, 2.57, 2.57]}, "guest's Bader charge, e": 0.1, "guest's Bader volume, Å³": 10.3, "guest's moment, μB": -0.01, "relaxation volume, Å³": 20.0, "atoms around the guest (x y z from it, Å)": "Ni 1.82 0.00 -1.68; Ni -1.65 0.00 1.85; Ni -1.66 1.84 0.36; Ni -1.66 -1.84 0.36; Ni 1.80 1.74 0.07; Ni 1.80 -1.74 0.07; Ni 1.77 0.00 1.78; Ni -1.65 1.01 -1.66; Ni -1.65 -1.01 -1.66; Si 0.09 -1.77 1.86; Si 0.09 1.77 1.86; Si 0.31 1.89 -1.72; Si 0.31 -1.89 -1.72; Ni -3.33 0.00 0.01; Ni 0.02 0.00 -3.35; Ni 0.08 3.49 0.07; Ni 0.08 -3.49 0.07"}, "the highest saddle, in r²SCAN": {"on a hop in which": "the guest moves 0.98 Å", "guest's nearest atoms' distances, Å": {"Ni": [2.11, 2.11, 2.29, 2.29, 2.49, 2.49], "Si": [2.17, 2.17]}, "guest's Bader charge, e": -0.52, "guest's Bader volume, Å³": 10.9, "guest's moment, μB": 0.0, "relaxation volume, Å³": 20.4, "atoms around the guest (x y z from it, Å)": "Ni -2.05 -0.48 0.00; Ni 0.48 2.05 0.00; Si 0.49 -0.49 -2.05; Si 0.49 -0.49 2.05; Ni 0.45 -2.24 0.00; Ni 2.24 -0.45 0.00; Ni -1.30 1.30 -1.69; Ni -1.30 1.30 1.69; Ni -1.32 -2.12 -1.71; Ni 2.12 1.32 -1.71; Ni -1.32 -2.12 1.71; Ni 2.12 1.32 1.71; Ni -3.15 1.49 0.00; Ni -1.49 3.15 0.00"}, "path": {"about": "Energies here are r²SCAN's with the quicker settings, over form A, which is the lowest with the final ones. These hops can be repeated without end, and each round advances the guest by 2.45 Å along [0 1 1] on average.", "forms": {"A": {"energy, eV": 0.0, "form": "The guest is on a site of Ni, 0.09 Å from its centre. Empty or shared site: Ni (2.4 Å from the guest). An atom of Ni (2.6 Å from the guest) lies off the sites, 2.03 Å from an atom of Ni. An atom of Ni (2.6 Å from the guest) lies off the sites, 2.03 Å from an atom of Ni."}, "B": {"energy, eV": 0.06, "form": "The guest is on a site of Ni, 0.04 Å from its centre. Empty or shared site: Ni (3.4 Å from the guest). An atom of Ni (2.4 Å from the guest) lies off the sites, 2.03 Å from an atom of Ni. An atom of Ni (4.4 Å from the guest) lies off the sites, 2.03 Å from an atom of Ni."}, "C": {"energy, eV": 0.06, "form": "The guest is on a site of Ni, 0.28 Å from its centre. Empty or shared site: Ni (2.7 Å from the guest). An atom of Ni (2.2 Å from the guest) lies off the sites, 2.03 Å from an atom of Ni. An atom of Ni (3.5 Å from the guest) lies off the sites, 2.03 Å from an atom of Ni."}, "D": {"energy, eV": 0.03, "form": "The guest is on a site of Ni, 0.06 Å from its centre. Empty or shared site: Ni (3.5 Å from the guest). An atom of Ni (3.6 Å from the guest) lies off the sites, 2.03 Å from an atom of Ni. An atom of Ni (3.6 Å from the guest) lies off the sites, 2.03 Å from an atom of Ni."}, "E": {"energy, eV": 0.24, "form": "The guest lies off the sites, 1.04 Å from the nearest. Empty or shared site: Ni (1.0 Å from the guest). An atom of Ni lies off the sites, 2.06 Å from the guest."}}, "hops": [{"from": "B", "to": "C", "in which": "an atom of Ni moves 0.96 Å", "top, eV": 0.21}, {"from": "C", "to": "D", "in which": "an atom of Ni moves 0.98 Å", "top, eV": 0.21}, {"from": "D", "to": "C", "in which": "an atom of Ni moves 0.98 Å", "top, eV": 0.21}, {"from": "C", "to": "E", "in which": "an atom of Ni moves 1.04 Å", "top, eV": 0.37}, {"from": "E", "to": "E", "in which": "the guest moves 0.98 Å", "top, eV": 0.38}, {"from": "E", "to": "C", "in which": "an atom of Ni moves 1.04 Å", "top, eV": 0.37}, {"from": "C", "to": "B", "in which": "an atom of Ni moves 0.96 Å", "top, eV": 0.21}]}, "run_times": ["r²SCAN relaxation of the perfect supercell, in our DFT code (108 atoms): 38 s on 16 vCPUs (AMD EPYC).", "r²SCAN single points at the full cutoff, on the fine mesh with a search for lower electronic states, and on the coarse mesh, in our DFT code, 9 runs (108 to 109 atoms): 52 to 94 s each on one H100.", "single points in PBEsol, RPBE, optB86b-vdW, in our DFT code, 2 runs (108 to 109 atoms): 28 to 153 s each on one H100.", "relaxations of a reference crystal or molecule in each functional, in our DFT code, 8 runs (1 to 8 atoms): 6 to 20 s each on 8 vCPUs (AMD EPYC).", "a search for forms and paths with the learned potential PET-MAD-S 1.6, which only proposes structures (109 atoms): 1,454 s on 8 vCPUs (AMD EPYC).", "a stretch of the search for the lowest path, which is many r²SCAN relaxations and elastic bands, in our DFT code (109 atoms): 363 s on one H100."]}